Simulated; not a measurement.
{"formula": "Gd3YAl4O12", "space_group": "Pm", "property": "effective masses", "method": {"name": "r²SCAN without spin–orbit coupling or phonons, as the bare bands' conductivity masses, averaged over each edge's carriers at 300 K", "program": "The DFT code and BoltzTraP2 26.3.1"}, "notes": ["A carrier's mass is the harmonic mean over directions.", "The distance to the next band is the least at one k-point, among the states within 0.1 eV of the edge.", "A density-of-states mass is that of one band with both spins which would hold as many carriers.", "Spin–orbit coupling on its heavy atoms can change the masses markedly.", "The moments are held in their order, which a real crystal may have lost at 300 K. Another order, even of nearly the same energy, can halve or double a heavy mass.", "Values are capped at 50 mₑ. A heavier mass is only rough, and the interpolation's noise can make it far too light.", "The calculated cell is nearly 2 copies of a smaller one. That folds the bands, so the next band can be the same one, brought from another wavevector.", "The remaining notes are on the crystal's structure and ground state.", "The gap in r²SCAN is typically 20 to 30% too narrow, by our tests.", "r²SCAN can choose the wrong magnetic order, or give one to a crystal that really has none."], "caution": "Some of these results are doubtful; see the notes after them.", "values": {"electron_mass_mₑ": "over 50", "electron_masses_by_direction_mₑ": {"at 12° from a": "over 50", "along b": "over 50", "at 12° from the normal to the ab plane": "over 50"}, "electron_density_of_states_mass_mₑ": 38, "effective_density_of_conduction_states_at_300_K_per_cm3": 5.9e+21, "distance_to_the_next_conduction_band_of_its_spin_eV": 0.0, "distance_to_the_conduction_bottom_of_the_other_spin_eV": 0.03, "hole_mass_mₑ": 3.3, "hole_masses_by_direction_mₑ": {"at 16° from the normal to the ab plane": 2.5, "along b": 3.5, "at 16° from a": 4.3}, "hole_density_of_states_mass_mₑ": 5.2, "effective_density_of_valence_states_at_300_K_per_cm3": 3e+20, "distance_to_the_next_valence_band_of_its_spin_eV": 0.0, "distance_to_the_valence_top_of_the_other_spin_eV": 0.01}, "structure": {"cell": {"a": 5.231, "b": 7.429, "c": 5.313, "beta": 90.11}, "sites": [["Gd", "1a", 0, 0, 0], ["Gd", "1a", 0.4805, 0, 0.4984], ["Gd", "1b", 0.5, 0.5, 0.5834], ["Y", "1b", 0.9805, 0.5, 0.0882], ["Al", "2c", 0.4904, 0.251, 0.041], ["Al", "2c", 0.991, 0.2508, 0.5419], ["O", "1a", 0.5653, 0, 0.0556], ["O", "1a", 0.9153, 0, 0.558], ["O", "1b", 0.0658, 0.5, 0.5207], ["O", "1b", 0.4092, 0.5, 0.0256], ["O", "2c", 0.2039, 0.2107, 0.254], ["O", "2c", 0.2785, 0.2105, 0.7532], ["O", "2c", 0.7052, 0.2907, 0.3271], ["O", "2c", 0.7798, 0.2932, 0.8306]], "relaxed_in": "r²SCAN", "starting_structure": "a guess, made by putting other elements into another crystal's structure, and relaxing or resizing it with learned potentials"}, "ground_state": {"method": "r²SCAN", "program": "dft", "energy_above_hull_meV_per_atom": 2, "magnetic_order": "ferrimagnetic", "kind_of_order_is_decided_in_this_method": false}, "notes_on_the_results": {"notes": ["Electrons: 140 mₑ at 12° from a, 170 along b and 190 at 12° from the normal to the ab plane, with a harmonic mean of 170. Their density-of-states mass, that of one band with both spins which would hold as many carriers as all their valleys do, is 37.9 mₑ. At the edge's own wavevector, the next band of its spin lies 0.05 eV higher. Among the states within 0.1 eV of the edge, that vertical distance falls to zero. The other spin's edge lies about 0.03 eV higher.", "The conduction bottom is probably gadolinium's empty 4f level, as it chiefly was in 161 of the 162 similar crystals with such heavy electrons whose edges we analysed. The electrons' masses then depend strongly on where that level falls, and in one repeat a second code's was nearly three times as heavy.", "The remaining notes are on the crystal's structure and ground state.", "The magnetic order is undecided, since the lowest states are too close to rank with confidence."], "on_the_method": {"known_error": "We have no test on magnets or on bands as narrow as its electrons' and holes', whose masses depend strongly on the functional, and whose real carriers often hop as small polarons."}}, "run_times": {"this_property": ["r²SCAN single point with band energies, 6 runs (20 atoms, 192 k-points, spin-polarised): from 39 s (bands at 1 k-point) to 1.7 min (bands at 262 k-points) on 16 vCPUs, summing to 6.2 min.", "BoltzTraP2, band interpolation and Boltzmann transport (20 atoms, 35 bands, 606 irreducible k-points): 16 s on 4 vCPUs (AMD EPYC).", "Together these used 1.7 vCPU-hours."]}}